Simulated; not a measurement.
{"formula": "Ti10ZnSb5", "space_group": "I422", "property": "Bader charges", "method": {"name": "r²SCAN, with Bader's analysis of the density", "program": "our DFT code", "known_error": "In our tests on over 100 crystals, our DFT code's and VASP's mean charges of an element differed by 0.01 e in the median, and by about 0.3 e at most, in perchlorates, where our DFT code's match a calculation with all the electrons."}, "notes": ["Sites are numbered by element in the order of the structure's list, and are given only where an element's atoms differ by 0.05 e or more.", "A Bader charge is not an oxidation state: in a salt it's usually smaller, and in an alloy it also counts how the atoms share the space.", "Our own script averages the atoms' charges, and gives any maximum of the density on a bond between two like atoms of a non-metal or metalloid to those atoms.", "Electrons between the atoms, as in an electride, count as an atom's unless the density has a maximum there.", "The values leave out spin–orbit coupling."], "values": {"mean_charges_e": {"Ti": 0.96, "Zn": -1.18, "Sb": -1.68}, "charges_of_unlike_sites_e": {"Ti1": 0.85, "Ti2": 0.99, "Sb1": -1.51, "Sb2": -1.73}, "mean_basin_volumes_Å3": {"Ti": 12.8, "Zn": 19.0, "Sb": 28.2}}, "structure": {"cell": {"a": 10.473, "c": 5.26}, "sites": [["Ti", "4c", 0, 0.5, 0], ["Ti", "16k", 0.076, 0.2223, 0.2425], ["Zn", "2a", 0, 0, 0], ["Sb", "2b", 0, 0, 0.5], ["Sb", "8j", 0.1635, 0.6635, 0.25]], "relaxed_in": "r²SCAN", "starting_structure": "a guess, made by putting other elements into another crystal's structure, and relaxing or resizing it with learned potentials"}, "ground_state": {"method": "r²SCAN", "program": "our DFT code", "energy_above_hull_meV_per_atom": 0, "magnetic_order": "none"}, "run_times": {"this_property": ["Our DFT code, r²SCAN single point with Bader charges (16 atoms, 320 k-points): 93 s on 4 vCPUs (Intel Xeon)."]}}